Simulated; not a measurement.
{"series": "Thermal ALD from Ti(CH3)2Cp2 and SiH4", "what_changes": "the film or its face", "about": "These values are gathered from the members' own records, and the series may have further members that aren't given here. A pair of members is compared in the methods that have both. The methods disagree on it if two put it in opposite orders, each by more than any stated margin, and it's otherwise too close to tell if one is within that margin. Signs are counted likewise. A percentage is null where the mean size is within the margin. Agreement between methods doesn't show that they're right.", "quantities": [{"quantity": "the lowest temperature at which one dose of the precursor by itself leaves a C atom a nm² in broken ligands, in K", "methods_and_checks": ["Our own mean-field simulations of thermal ALD on one face of the film, every 25 °C from 50 to 650 °C, with rate constants from plane-wave DFT: rev-vdW-DF2's structures and vibrations, and each functional's single points. Doses are 10 Pa of the precursor for 2 s and 100 Pa of each co-reactant for 10 s. optB88-vdW is close kin to rev-vdW-DF2, and RPBE has no dispersion, which can give a molecule a false barrier to landing. The model has only the film's own surface and buries free carbon only where a quantity says so, so it can miss the decomposition that ends a real window. It assumes that by-products never return, so that an uphill cycle can run, that a dose of Si or B limits itself, and that just one layer of a compound film can react in a cycle, and mixes freely. It also assumes that H and a co-reactant's own species don't crowd the precursor's, though in DFT's layers they do. Many windows rest on that, so a note gives rev-vdW-DF2's value with shared crowding where it differs. Each cycle has its own list of steps, whose choice can change a carbon-bearing precursor's growth hundreds of times, and decide whether there is any. A full layer can jam, since a step's products need their whole size in it, which can give a false lack of growth. Growth can be very sensitive to those sizes: making one residue 7% smaller cut one cycle's a hundredfold, and giving fragments that differ only in H their own sizes, in place of one, moved some onsets by over 200 K, in several functionals alike. Growth counts as the film's where it's near its composition, the precursor doesn't go on depositing with its residues, and no one foreign solid stays favoured, with over one atom a nm² of its foreign elements on the face, through all the doses (in unlimited growth, the precursor's) of the last cycle, or of most of the last ones where they swing. One usually is after some dose, so a real film may be impure. Growth doesn't count as self-limited where a longer dose of the precursor, or of a co-reactant with Al or Zn, was found to raise the deposit steeply, to several layers. All four functionals put every checked deposition from a halide, a carbonyl or RuO4 too far uphill, by about half of its enthalpy's mean size, so a lack of growth, or etching, may be false even where they agree. This model missed our pass mark against published processes (70% of each outcome right, and temperatures within 50 K, better than guessing their median and 75% in order). So did an earlier version, whose cases guided its changes. It ran at its own doses, on flat faces, and is fitted to no case, but wasn't built blind to any. Growth counted, self-limited or not, at any temperature that the paper tried, unless one foreign solid stayed favoured. The figures are rev-vdW-DF2's. Its new cases are too few for a pass. Of 6 processes that grew the metal, it grew it in 3, but all of those are just old cases with one more dose. In 6 that grew an oxide or a nitride, it grew no metal, but nothing else either. For 7 precursors, its temperatures of decomposition were a mean 219 K from the published ones (42% of the absolute temperature; +162 K with its sign), or 120 K (23%; +40 K) if their carbon can become graphite, against 85 K for guessing their median. Many of the published ones are only upper bounds, and one is disputed. On the old cases, which are no test of the changes, it grew the metal in 19 of the 24 that did (RPBE in 4, and rev-vdW-DF2 in 2 if every adsorbate crowds every other), and wrongly in 3 of the 11 that didn't. It was off by 78 K (16%; +58 K) in 18 lowest reported temperatures of growth, against 47 K for guessing, and by 267 K (50%; +255 K) in 8 of decomposition, or 126 K (24%; +37 K) with graphite, against 86 K. Temperatures outside 50 to 650 °C count as those ends, and without graphite 9 of the 15 precursors didn't decompose below 650 °C. Most of the processes that grew the metal burn the ligands of Ru, Rh or Ir, and none confirms the model's growth from a chloride, or of a silicide or an aluminide. The model also missed our pass mark on published processes for Co, Cu, Ni, Pt, W and four nitrides, with no silicide or aluminide among them. They were listed beforehand, but the model was then changed after runs on closely related cycles, and a few weren't calculated. In rev-vdW-DF2 it grew the metal in 13 of 15 that did (7 if every adsorbate crowds every other, and 4 in RPBE), though two of those were only a Cu precursor's own decomposition. The count stayed at 13 until more of nitrogen's steps were added, which made it 14, but that came after these results had been seen, so the gain is no test. It grew the metal in just 2 of 12 more that had been set aside as poorer tests. It grew a conducting nitride in 2 of 10 that did, and only from 450 °C. Of 28 that gave an oxide, another nitride or nothing, it wrongly grew the conductor in 11 (4 with that crowding), and nothing in 14. With O₂ or O₃ as the only co-reactant, all 12 processes of Co, Cu, Ni and W really gave oxides, but it gave the metal in 7. It was off by a mean 122 K (23% of the absolute temperature; +89 K with its sign) in 11 lowest reported temperatures of growth, most of all on the nitrides, against 79 K for guessing their median. In 11 temperatures of decomposition, many only bounds and none on Cu or Ni, it was off by 264 K (51%; +264 K), or 135 K (26%; +84 K) with graphite, against 66 K. Those figures count as 650 °C the 2 that didn't grow below that, and the 7 that didn't decompose (1 with graphite)."], "members": [{"member": "C49-TiSi₂(021)", "note": "None up to 923 K in RPBE. Perhaps lower in rev-vdW-DF2, r²SCAN+rVV10 and optB88-vdW. The precursor's carbon has no sink in the model's main runs, so any that stays shuts the face, and limits the growth by assumption. A lack of deposition by the precursor alone, or a window's upper end, is therefore no sign that it's stable. In the other limit, if its carbon can also become graphite with no barrier, which may be too easy, the precursor alone first goes on depositing at 500 °C in rev-vdW-DF2. Only bare C atoms and chains become graphite, so any other fragments can jam the face, and delay that by over 100 K.", "rev-vdW-DF2": 323.0, "r²SCAN+rVV10": 323.0, "optB88-vdW": 323.0}, {"member": "C54-TiSi₂(111)", "note": "None up to 923 K in RPBE. Perhaps lower in rev-vdW-DF2, r²SCAN+rVV10 and optB88-vdW. The precursor's carbon has no sink in the model's main runs, so any that stays shuts the face, and limits the growth by assumption. A lack of deposition by the precursor alone, or a window's upper end, is therefore no sign that it's stable. In the other limit, if its carbon can also become graphite with no barrier, which may be too easy, the precursor alone first goes on depositing at 475 °C in rev-vdW-DF2. Only bare C atoms and chains become graphite, so any other fragments can jam the face, and delay that by over 100 K.", "rev-vdW-DF2": 323.0, "r²SCAN+rVV10": 323.0, "optB88-vdW": 323.0}, {"member": "C54-TiSi₂(131)", "note": "Perhaps lower in rev-vdW-DF2, r²SCAN+rVV10, optB88-vdW and RPBE. The precursor's carbon has no sink in the model's main runs, so any that stays shuts the face, and limits the growth by assumption. A lack of deposition by the precursor alone, or a window's upper end, is therefore no sign that it's stable. In the other limit, if its carbon can also become graphite with no barrier, which may be too easy, the precursor alone first goes on depositing at 375 °C in rev-vdW-DF2. Only bare C atoms and chains become graphite, so any other fragments can jam the face, and delay that by over 100 K.", "rev-vdW-DF2": 323.0, "r²SCAN+rVV10": 323.0, "optB88-vdW": 323.0, "RPBE": 323.0}, {"member": "TiSi(210)", "note": "None up to 923 K in RPBE. Perhaps lower in rev-vdW-DF2. With shared crowding, 373 K. Any metal from the precursor by itself grows at this compound face's rates, though it would soon cover the face, so such growth may be false. The precursor's carbon has no sink in the model's main runs, so any that stays shuts the face, and limits the growth by assumption. A lack of deposition by the precursor alone, or a window's upper end, is therefore no sign that it's stable. In the other limit, if its carbon can also become graphite with no barrier, which may be too easy, the precursor alone first goes on depositing at 325 °C in rev-vdW-DF2. Only bare C atoms and chains become graphite, so any other fragments can jam the face, and delay that by over 100 K.", "rev-vdW-DF2": 323.0, "r²SCAN+rVV10": 373.0, "optB88-vdW": 348.0}, {"member": "Ti₅Si₃(0001)", "note": "None up to 923 K in RPBE. Perhaps lower in rev-vdW-DF2, r²SCAN+rVV10 and optB88-vdW. With shared crowding, 348 K. The precursor's carbon has no sink in the model's main runs, so any that stays shuts the face, and limits the growth by assumption. A lack of deposition by the precursor alone, or a window's upper end, is therefore no sign that it's stable. In the other limit, if its carbon can also become graphite with no barrier, which may be too easy, the precursor alone still stops up to 650 °C in rev-vdW-DF2. Other residues, or fragments that don't reach bare C, can still shut the face, so that is no sign of stability either.", "rev-vdW-DF2": 323.0, "r²SCAN+rVV10": 323.0, "optB88-vdW": 323.0}], "agreement": {"margin": 25.0, "all methods but RPBE": {"on_each_member's_sign": {"agree": 5, "disagree": 0}, "on_each_pair's_order": {"agree": 0, "disagree": 0, "too_close_to_tell": 10}}, "all methods": {"on_each_member's_sign": {"agree": 5, "disagree": 0}, "on_each_pair's_order": {"agree": 0, "disagree": 0, "too_close_to_tell": 10}}, "r²SCAN+rVV10 against rev-vdW-DF2": {"on_each_member's_sign": {"agree": 5, "disagree": 0}, "on_each_pair's_order": {"agree": 0, "disagree": 0, "too_close_to_tell": 10}, "mean_difference": 10.0, "mean_absolute_difference_as_percent_of_the_mean_size": 3.1, "mean_absolute_difference_in_changes_between_members_as_percent_of_their_mean_size": null}, "optB88-vdW against rev-vdW-DF2": {"on_each_member's_sign": {"agree": 5, "disagree": 0}, "on_each_pair's_order": {"agree": 0, "disagree": 0, "too_close_to_tell": 10}, "mean_difference": 5.0, "mean_absolute_difference_as_percent_of_the_mean_size": 1.5, "mean_absolute_difference_in_changes_between_members_as_percent_of_their_mean_size": null}}}, {"quantity": "the lowest temperature at which the precursor by itself goes on depositing if its carbon can also become graphite with no barrier, in K", "methods_and_checks": ["Our own mean-field simulations of thermal ALD on one face of the film, every 25 °C from 50 to 650 °C, with rate constants from plane-wave DFT: rev-vdW-DF2's structures and vibrations, and each functional's single points. Doses are 10 Pa of the precursor for 2 s and 100 Pa of each co-reactant for 10 s. optB88-vdW is close kin to rev-vdW-DF2, and RPBE has no dispersion, which can give a molecule a false barrier to landing. The model has only the film's own surface and buries free carbon only where a quantity says so, so it can miss the decomposition that ends a real window. It assumes that by-products never return, so that an uphill cycle can run, that a dose of Si or B limits itself, and that just one layer of a compound film can react in a cycle, and mixes freely. It also assumes that H and a co-reactant's own species don't crowd the precursor's, though in DFT's layers they do. Many windows rest on that, so a note gives rev-vdW-DF2's value with shared crowding where it differs. Each cycle has its own list of steps, whose choice can change a carbon-bearing precursor's growth hundreds of times, and decide whether there is any. A full layer can jam, since a step's products need their whole size in it, which can give a false lack of growth. Growth can be very sensitive to those sizes: making one residue 7% smaller cut one cycle's a hundredfold, and giving fragments that differ only in H their own sizes, in place of one, moved some onsets by over 200 K, in several functionals alike. Growth counts as the film's where it's near its composition, the precursor doesn't go on depositing with its residues, and no one foreign solid stays favoured, with over one atom a nm² of its foreign elements on the face, through all the doses (in unlimited growth, the precursor's) of the last cycle, or of most of the last ones where they swing. One usually is after some dose, so a real film may be impure. Growth doesn't count as self-limited where a longer dose of the precursor, or of a co-reactant with Al or Zn, was found to raise the deposit steeply, to several layers. All four functionals put every checked deposition from a halide, a carbonyl or RuO4 too far uphill, by about half of its enthalpy's mean size, so a lack of growth, or etching, may be false even where they agree. This model missed our pass mark against published processes (70% of each outcome right, and temperatures within 50 K, better than guessing their median and 75% in order). So did an earlier version, whose cases guided its changes. It ran at its own doses, on flat faces, and is fitted to no case, but wasn't built blind to any. Growth counted, self-limited or not, at any temperature that the paper tried, unless one foreign solid stayed favoured. The figures are rev-vdW-DF2's. Its new cases are too few for a pass. Of 6 processes that grew the metal, it grew it in 3, but all of those are just old cases with one more dose. In 6 that grew an oxide or a nitride, it grew no metal, but nothing else either. For 7 precursors, its temperatures of decomposition were a mean 219 K from the published ones (42% of the absolute temperature; +162 K with its sign), or 120 K (23%; +40 K) if their carbon can become graphite, against 85 K for guessing their median. Many of the published ones are only upper bounds, and one is disputed. On the old cases, which are no test of the changes, it grew the metal in 19 of the 24 that did (RPBE in 4, and rev-vdW-DF2 in 2 if every adsorbate crowds every other), and wrongly in 3 of the 11 that didn't. It was off by 78 K (16%; +58 K) in 18 lowest reported temperatures of growth, against 47 K for guessing, and by 267 K (50%; +255 K) in 8 of decomposition, or 126 K (24%; +37 K) with graphite, against 86 K. Temperatures outside 50 to 650 °C count as those ends, and without graphite 9 of the 15 precursors didn't decompose below 650 °C. Most of the processes that grew the metal burn the ligands of Ru, Rh or Ir, and none confirms the model's growth from a chloride, or of a silicide or an aluminide. The model also missed our pass mark on published processes for Co, Cu, Ni, Pt, W and four nitrides, with no silicide or aluminide among them. They were listed beforehand, but the model was then changed after runs on closely related cycles, and a few weren't calculated. In rev-vdW-DF2 it grew the metal in 13 of 15 that did (7 if every adsorbate crowds every other, and 4 in RPBE), though two of those were only a Cu precursor's own decomposition. The count stayed at 13 until more of nitrogen's steps were added, which made it 14, but that came after these results had been seen, so the gain is no test. It grew the metal in just 2 of 12 more that had been set aside as poorer tests. It grew a conducting nitride in 2 of 10 that did, and only from 450 °C. Of 28 that gave an oxide, another nitride or nothing, it wrongly grew the conductor in 11 (4 with that crowding), and nothing in 14. With O₂ or O₃ as the only co-reactant, all 12 processes of Co, Cu, Ni and W really gave oxides, but it gave the metal in 7. It was off by a mean 122 K (23% of the absolute temperature; +89 K with its sign) in 11 lowest reported temperatures of growth, most of all on the nitrides, against 79 K for guessing their median. In 11 temperatures of decomposition, many only bounds and none on Cu or Ni, it was off by 264 K (51%; +264 K), or 135 K (26%; +84 K) with graphite, against 66 K. Those figures count as 650 °C the 2 that didn't grow below that, and the 7 that didn't decompose (1 with graphite)."], "members": [{"member": "C49-TiSi₂(021)", "note": "No temperature can be given in RPBE. With shared crowding, none. The precursor's carbon has no sink in the model's main runs, so any that stays shuts the face, and limits the growth by assumption. A lack of deposition by the precursor alone, or a window's upper end, is therefore no sign that it's stable. In the other limit, if its carbon can also become graphite with no barrier, which may be too easy, the precursor alone first goes on depositing at 500 °C in rev-vdW-DF2. Only bare C atoms and chains become graphite, so any other fragments can jam the face, and delay that by over 100 K.", "rev-vdW-DF2": 773.0, "r²SCAN+rVV10": 798.0, "optB88-vdW": 748.0}, {"member": "C54-TiSi₂(111)", "note": "No temperature can be given in RPBE. The precursor's carbon has no sink in the model's main runs, so any that stays shuts the face, and limits the growth by assumption. A lack of deposition by the precursor alone, or a window's upper end, is therefore no sign that it's stable. In the other limit, if its carbon can also become graphite with no barrier, which may be too easy, the precursor alone first goes on depositing at 475 °C in rev-vdW-DF2. Only bare C atoms and chains become graphite, so any other fragments can jam the face, and delay that by over 100 K.", "rev-vdW-DF2": 748.0, "r²SCAN+rVV10": 748.0, "optB88-vdW": 723.0}, {"member": "C54-TiSi₂(131)", "note": "The precursor's carbon has no sink in the model's main runs, so any that stays shuts the face, and limits the growth by assumption. A lack of deposition by the precursor alone, or a window's upper end, is therefore no sign that it's stable. In the other limit, if its carbon can also become graphite with no barrier, which may be too easy, the precursor alone first goes on depositing at 375 °C in rev-vdW-DF2. Only bare C atoms and chains become graphite, so any other fragments can jam the face, and delay that by over 100 K.", "rev-vdW-DF2": 648.0, "r²SCAN+rVV10": 673.0, "optB88-vdW": 623.0, "RPBE": 773.0}, {"member": "TiSi(210)", "note": "No temperature can be given in RPBE. Any metal from the precursor by itself grows at this compound face's rates, though it would soon cover the face, so such growth may be false. The precursor's carbon has no sink in the model's main runs, so any that stays shuts the face, and limits the growth by assumption. A lack of deposition by the precursor alone, or a window's upper end, is therefore no sign that it's stable. In the other limit, if its carbon can also become graphite with no barrier, which may be too easy, the precursor alone first goes on depositing at 325 °C in rev-vdW-DF2. Only bare C atoms and chains become graphite, so any other fragments can jam the face, and delay that by over 100 K.", "rev-vdW-DF2": 598.0, "r²SCAN+rVV10": 623.0, "optB88-vdW": 598.0}, {"member": "Ti₅Si₃(0001)", "note": "No temperature can be given in rev-vdW-DF2, r²SCAN+rVV10, optB88-vdW and RPBE. The precursor's carbon has no sink in the model's main runs, so any that stays shuts the face, and limits the growth by assumption. A lack of deposition by the precursor alone, or a window's upper end, is therefore no sign that it's stable. In the other limit, if its carbon can also become graphite with no barrier, which may be too easy, the precursor alone still stops up to 650 °C in rev-vdW-DF2. Other residues, or fragments that don't reach bare C, can still shut the face, so that is no sign of stability either."}], "agreement": {"margin": 25.0, "all methods but RPBE": {"on_each_member's_sign": {"agree": 4, "disagree": 0}, "on_each_pair's_order": {"agree": 4, "disagree": 0, "too_close_to_tell": 2}}, "all methods": {"on_each_member's_sign": {"agree": 4, "disagree": 0}, "on_each_pair's_order": {"agree": 4, "disagree": 0, "too_close_to_tell": 2}}, "r²SCAN+rVV10 against rev-vdW-DF2": {"on_each_member's_sign": {"agree": 4, "disagree": 0}, "on_each_pair's_order": {"agree": 5, "disagree": 0, "too_close_to_tell": 1}, "mean_difference": 18.8, "mean_absolute_difference_as_percent_of_the_mean_size": 2.7, "mean_absolute_difference_in_changes_between_members_as_percent_of_their_mean_size": 12.0}, "optB88-vdW against rev-vdW-DF2": {"on_each_member's_sign": {"agree": 4, "disagree": 0}, "on_each_pair's_order": {"agree": 4, "disagree": 0, "too_close_to_tell": 2}, "mean_difference": -18.8, "mean_absolute_difference_as_percent_of_the_mean_size": 2.7, "mean_absolute_difference_in_changes_between_members_as_percent_of_their_mean_size": 12.0}}}, {"quantity": "the width of the film's window of self-limited growth up to 400 °C, in K (25 for each temperature in it)", "methods_and_checks": ["Our own mean-field simulations of thermal ALD on one face of the film, every 25 °C from 50 to 650 °C, with rate constants from plane-wave DFT: rev-vdW-DF2's structures and vibrations, and each functional's single points. Doses are 10 Pa of the precursor for 2 s and 100 Pa of each co-reactant for 10 s. optB88-vdW is close kin to rev-vdW-DF2, and RPBE has no dispersion, which can give a molecule a false barrier to landing. The model has only the film's own surface and buries free carbon only where a quantity says so, so it can miss the decomposition that ends a real window. It assumes that by-products never return, so that an uphill cycle can run, that a dose of Si or B limits itself, and that just one layer of a compound film can react in a cycle, and mixes freely. It also assumes that H and a co-reactant's own species don't crowd the precursor's, though in DFT's layers they do. Many windows rest on that, so a note gives rev-vdW-DF2's value with shared crowding where it differs. Each cycle has its own list of steps, whose choice can change a carbon-bearing precursor's growth hundreds of times, and decide whether there is any. A full layer can jam, since a step's products need their whole size in it, which can give a false lack of growth. Growth can be very sensitive to those sizes: making one residue 7% smaller cut one cycle's a hundredfold, and giving fragments that differ only in H their own sizes, in place of one, moved some onsets by over 200 K, in several functionals alike. Growth counts as the film's where it's near its composition, the precursor doesn't go on depositing with its residues, and no one foreign solid stays favoured, with over one atom a nm² of its foreign elements on the face, through all the doses (in unlimited growth, the precursor's) of the last cycle, or of most of the last ones where they swing. One usually is after some dose, so a real film may be impure. Growth doesn't count as self-limited where a longer dose of the precursor, or of a co-reactant with Al or Zn, was found to raise the deposit steeply, to several layers. All four functionals put every checked deposition from a halide, a carbonyl or RuO4 too far uphill, by about half of its enthalpy's mean size, so a lack of growth, or etching, may be false even where they agree. This model missed our pass mark against published processes (70% of each outcome right, and temperatures within 50 K, better than guessing their median and 75% in order). So did an earlier version, whose cases guided its changes. It ran at its own doses, on flat faces, and is fitted to no case, but wasn't built blind to any. Growth counted, self-limited or not, at any temperature that the paper tried, unless one foreign solid stayed favoured. The figures are rev-vdW-DF2's. Its new cases are too few for a pass. Of 6 processes that grew the metal, it grew it in 3, but all of those are just old cases with one more dose. In 6 that grew an oxide or a nitride, it grew no metal, but nothing else either. For 7 precursors, its temperatures of decomposition were a mean 219 K from the published ones (42% of the absolute temperature; +162 K with its sign), or 120 K (23%; +40 K) if their carbon can become graphite, against 85 K for guessing their median. Many of the published ones are only upper bounds, and one is disputed. On the old cases, which are no test of the changes, it grew the metal in 19 of the 24 that did (RPBE in 4, and rev-vdW-DF2 in 2 if every adsorbate crowds every other), and wrongly in 3 of the 11 that didn't. It was off by 78 K (16%; +58 K) in 18 lowest reported temperatures of growth, against 47 K for guessing, and by 267 K (50%; +255 K) in 8 of decomposition, or 126 K (24%; +37 K) with graphite, against 86 K. Temperatures outside 50 to 650 °C count as those ends, and without graphite 9 of the 15 precursors didn't decompose below 650 °C. Most of the processes that grew the metal burn the ligands of Ru, Rh or Ir, and none confirms the model's growth from a chloride, or of a silicide or an aluminide. The model also missed our pass mark on published processes for Co, Cu, Ni, Pt, W and four nitrides, with no silicide or aluminide among them. They were listed beforehand, but the model was then changed after runs on closely related cycles, and a few weren't calculated. In rev-vdW-DF2 it grew the metal in 13 of 15 that did (7 if every adsorbate crowds every other, and 4 in RPBE), though two of those were only a Cu precursor's own decomposition. The count stayed at 13 until more of nitrogen's steps were added, which made it 14, but that came after these results had been seen, so the gain is no test. It grew the metal in just 2 of 12 more that had been set aside as poorer tests. It grew a conducting nitride in 2 of 10 that did, and only from 450 °C. Of 28 that gave an oxide, another nitride or nothing, it wrongly grew the conductor in 11 (4 with that crowding), and nothing in 14. With O₂ or O₃ as the only co-reactant, all 12 processes of Co, Cu, Ni and W really gave oxides, but it gave the metal in 7. It was off by a mean 122 K (23% of the absolute temperature; +89 K with its sign) in 11 lowest reported temperatures of growth, most of all on the nitrides, against 79 K for guessing their median. In 11 temperatures of decomposition, many only bounds and none on Cu or Ni, it was off by 264 K (51%; +264 K), or 135 K (26%; +84 K) with graphite, against 66 K. Those figures count as 650 °C the 2 that didn't grow below that, and the 7 that didn't decompose (1 with graphite)."], "members": [{"member": "C49-TiSi₂(021)", "note": "The precursor's carbon has no sink in the model's main runs, so any that stays shuts the face, and limits the growth by assumption. A lack of deposition by the precursor alone, or a window's upper end, is therefore no sign that it's stable. In the other limit, if its carbon can also become graphite with no barrier, which may be too easy, the precursor alone first goes on depositing at 500 °C in rev-vdW-DF2. Only bare C atoms and chains become graphite, so any other fragments can jam the face, and delay that by over 100 K.", "rev-vdW-DF2": 0.0, "r²SCAN+rVV10": 0.0, "optB88-vdW": 0.0, "RPBE": 0.0}, {"member": "C54-TiSi₂(111)", "note": "The precursor's carbon has no sink in the model's main runs, so any that stays shuts the face, and limits the growth by assumption. A lack of deposition by the precursor alone, or a window's upper end, is therefore no sign that it's stable. In the other limit, if its carbon can also become graphite with no barrier, which may be too easy, the precursor alone first goes on depositing at 475 °C in rev-vdW-DF2. Only bare C atoms and chains become graphite, so any other fragments can jam the face, and delay that by over 100 K. Near or below the simulated amounts of Si*, DFT's layers rebuild the face or react, so their saturation is unsure, and a real face may go on reacting.", "rev-vdW-DF2": 0.0, "r²SCAN+rVV10": 0.0, "optB88-vdW": 0.0, "RPBE": 0.0}, {"member": "C54-TiSi₂(131)", "note": "The precursor's carbon has no sink in the model's main runs, so any that stays shuts the face, and limits the growth by assumption. A lack of deposition by the precursor alone, or a window's upper end, is therefore no sign that it's stable. In the other limit, if its carbon can also become graphite with no barrier, which may be too easy, the precursor alone first goes on depositing at 375 °C in rev-vdW-DF2. Only bare C atoms and chains become graphite, so any other fragments can jam the face, and delay that by over 100 K. Near or below the simulated amounts of Si*, DFT's layers rebuild the face or react, so their saturation is unsure, and a real face may go on reacting.", "rev-vdW-DF2": 0.0, "r²SCAN+rVV10": 0.0, "optB88-vdW": 0.0, "RPBE": 0.0}, {"member": "TiSi(210)", "note": "Any metal from the precursor by itself grows at this compound face's rates, though it would soon cover the face, so such growth may be false. The precursor's carbon has no sink in the model's main runs, so any that stays shuts the face, and limits the growth by assumption. A lack of deposition by the precursor alone, or a window's upper end, is therefore no sign that it's stable. In the other limit, if its carbon can also become graphite with no barrier, which may be too easy, the precursor alone first goes on depositing at 325 °C in rev-vdW-DF2. Only bare C atoms and chains become graphite, so any other fragments can jam the face, and delay that by over 100 K.", "rev-vdW-DF2": 0.0, "r²SCAN+rVV10": 0.0, "optB88-vdW": 0.0, "RPBE": 0.0}, {"member": "Ti₅Si₃(0001)", "note": "The precursor's carbon has no sink in the model's main runs, so any that stays shuts the face, and limits the growth by assumption. A lack of deposition by the precursor alone, or a window's upper end, is therefore no sign that it's stable. In the other limit, if its carbon can also become graphite with no barrier, which may be too easy, the precursor alone still stops up to 650 °C in rev-vdW-DF2. Other residues, or fragments that don't reach bare C, can still shut the face, so that is no sign of stability either.", "rev-vdW-DF2": 0.0, "r²SCAN+rVV10": 0.0, "optB88-vdW": 0.0, "RPBE": 0.0}], "agreement": {"margin": 25.0, "all methods but RPBE": {"on_each_member's_sign": {"agree": 0, "disagree": 0, "too_close_to_tell": 5}, "on_each_pair's_order": {"agree": 0, "disagree": 0, "too_close_to_tell": 10}}, "all methods": {"on_each_member's_sign": {"agree": 0, "disagree": 0, "too_close_to_tell": 5}, "on_each_pair's_order": {"agree": 0, "disagree": 0, "too_close_to_tell": 10}}, "r²SCAN+rVV10 against rev-vdW-DF2": {"on_each_member's_sign": {"agree": 0, "disagree": 0, "too_close_to_tell": 5}, "on_each_pair's_order": {"agree": 0, "disagree": 0, "too_close_to_tell": 10}, "mean_difference": 0.0, "mean_absolute_difference_as_percent_of_the_mean_size": null, "mean_absolute_difference_in_changes_between_members_as_percent_of_their_mean_size": null}, "optB88-vdW against rev-vdW-DF2": {"on_each_member's_sign": {"agree": 0, "disagree": 0, "too_close_to_tell": 5}, "on_each_pair's_order": {"agree": 0, "disagree": 0, "too_close_to_tell": 10}, "mean_difference": 0.0, "mean_absolute_difference_as_percent_of_the_mean_size": null, "mean_absolute_difference_in_changes_between_members_as_percent_of_their_mean_size": null}, "RPBE against rev-vdW-DF2": {"on_each_member's_sign": {"agree": 0, "disagree": 0, "too_close_to_tell": 5}, "on_each_pair's_order": {"agree": 0, "disagree": 0, "too_close_to_tell": 10}, "mean_difference": 0.0, "mean_absolute_difference_as_percent_of_the_mean_size": null, "mean_absolute_difference_in_changes_between_members_as_percent_of_their_mean_size": null}}}]}